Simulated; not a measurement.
{"formula": "Y3Cu4Si4", "space_group": "Immm", "property": "orbital make-up of the electronic states", "method": {"name": "r²SCAN, with Löwdin's projections of the states", "program": "our DFT code", "known_error": "In our tests on 61 crystals, our DFT code and VASP agreed within 0.05 eV on a centre and 1 point on a share nine times in ten, but another choice of orbitals often changes a share by 10 to 60% of itself, and typically moves a centre by 0.1 eV, or by 0.3 for an early metal's d and 0.7 for a metal's p."}, "notes": ["Our DFT code projects the states on free atoms' orbitals, made orthogonal by Löwdin's method, and our own script averages over energy, so counts and shares are approximate.", "A shell's centre is the mean energy of the middle 80% of its filled states, over all its element's atoms, and its marks are the means around their 10% and 90% points. Its count includes its share of the bonds, so a formally empty shell has one too.", "Energies are from the Fermi level, and states are counted down to −12 eV, or −17 for Y 4d and Si 3p. A shell may have gaps between its marks, so its centre is a mean and needn't be a level. Weight in a distant band can pull a mark far out, and the centre too.", "Densities of states are of both spins, and are converged to about 5%, except beside narrow peaks and in dips. Those at the Fermi level are averaged over about 0.1 eV, so beside a steep edge they take in its tail.", "The rest of the states lies in shells that aren't named, such as most elements' outer s, or in no orbital, as between the atoms. Most metals' empty p shells aren't projected on, so their neighbours' counts and shares take in part of that weight.", "The d shell of Y is wide enough to take in part of the neighbours' states, so its weight in the filled states and at the Fermi level can be too high.", "The remaining notes are on the crystal's structure and ground state.", "A crystal with this formula and space group has been made, but this one began from another, predicted structure, and needn't have the same arrangement of atoms."], "structure": {"cell": {"a": 4.014, "b": 4, "c": 23.655}, "sites": [["Y", "2a", 0, 0, 0], ["Y", "4j", 0.5, 0, 0.1494], ["Cu", "4i", 0, 0, 0.2503], ["Cu", "4j", 0.5, 0, 0.4037], ["Si", "4i", 0, 0, 0.4498], ["Si", "4j", 0.5, 0, 0.3063]], "relaxed_in": "r²SCAN", "starting_structure": "a guess, made by putting other elements into a known structure and scaling its cell"}, "values": {"filled_shells": {"Y 4d": {"electrons_per_atom": 2.2, "centre_eV": -2.47, "lower_mark_eV": -7.3, "upper_mark_eV": -0.3}, "Cu 3d": {"electrons_per_atom": 9.7, "centre_eV": -3.65, "lower_mark_eV": -4.6, "upper_mark_eV": -2.5}, "Si 3p": {"electrons_per_atom": 3.3, "centre_eV": -2.99, "lower_mark_eV": -5.7, "upper_mark_eV": -0.7}}, "states_at_the_fermi_level_per_eV_per_atom": 0.42, "mean_states_per_eV_per_atom_in_ranges_from_the_fermi_level": {"−1.5 to 0 eV": 0.52, "−0.3 to 0 eV": 0.44, "0 to 0.3 eV": 0.33, "0 to 1.5 eV": 0.28}, "shares_at_the_fermi_level_percent": {"Y 4d": 49, "Si 3p": 27, "Cu 3d": 9, "the rest": 15}, "states_at_the_fermi_level_per_eV_per_atom_of_its_element": {"Y 4d": 0.75, "Cu 3d": 0.11, "Si 3p": 0.31}}, "ground_state": {"method": "r²SCAN", "program": "our DFT code", "energy_above_hull_meV_per_atom": 0, "magnetic_order": "none"}, "notes_on_the_results": {"notes": ["Within 1.5 eV of the Fermi level the density of states, per eV and atom and averaged over about 0.1 eV, is highest (0.62) at −1.20 eV. Within 1.5 eV of the Fermi level it is lowest (0.17) at the upper end of that range."]}, "run_times": {"this_property": ["Our DFT code, r²SCAN single point with density of states (11 atoms, 9×9×9 k-mesh, 17×17×17 k-mesh for the density of states): 47 s on 16 vCPUs (AMD EPYC)."]}}